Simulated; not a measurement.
{"reaction": "AlH(CH3)2 + SiF4 → AlH(CH3)F + SiF3CH3", "what": "Exchange of ligands in the gas: CH3 on Al changes places with F on the Si of SiF4.", "about": "One reaction of two uncharged molecules in the gas. The first is a precursor for atomic layer or chemical vapour deposition, a fragment of one or the product of its earlier exchanges, and the other a co-reactant, etchant, by-product or radical that it may meet. Such reactions run where doses overlap, and are only analogues of those on a surface. The reaction was listed by rule, so the same pair may react faster in another way, and its molecules may never have been made. Each is taken as a monomer, though some, such as BH3 and many of Al's, dimerise. Formulas show which atoms are joined, and no multiple bonds.", "method": {"program": "PySCF 2.15.1, in Gaussian basis sets with density fitting. Elements beyond Kr have scalar-relativistic core potentials, and lighter ones no relativity.", "search": "The learned potential OrbMol-v2 searched each molecule's shapes, conformers and spins. It sought the path from random guesses with the bonds half made, and by drawing the free molecules together, and followed each saddle down on both sides. Isomers of one complex are taken to interconvert freely.", "structures": "The lowest few forms of each molecule and the lowest path's saddles were relaxed in ωB97X-D3(BJ), in def2-TZVP with def2-SVP on C and H. So were that path's intermediates, and the reactants' complex and the deepest one where the potential binds them by over 34 kJ/mol, in one whole spin. That functional also gave the harmonic vibrations (by finite differences), the dipoles, the Mayer bond orders and the Hirshfeld charges, whose free atoms are spherical, spin-restricted Hartree–Fock ones.", "energies": "Single points on those structures in def2-TZVPD, with no counterpoise correction. ωB97M-V is the main method, and each molecule has the spin that is lowest in it. Open shells are unrestricted, and so is a singlet saddle, pair's complex or molecule with a partly filled d shell, where ωB97X-D3(BJ) finds that lower. Those states were tested for stability only in that functional, from which the others start. The d⁰ molecules of Cr, Ru and Os were tested too, unless a doubt says otherwise, but are taken as open shells only where all four functionals prefer that by 8 kJ/mol or more, since exact exchange favours it. Other singlet molecules are restricted and untested. r²SCAN has no exact exchange, and usually puts barriers too low. Spin–orbit coupling is left out, but for the levels of free O, OH and halogen atoms, which are from separate first-order PBE0 runs in our DFT code.", "CCSD(T)": "On restricted Hartree–Fock orbitals with a frozen core, in def2-TZVPP, plus MP2's change on going to def2-QZVPP. It isn't extrapolated to a complete basis. Transition metals' outer s and p shells, and the d shells of Ga to Br and In to I, are correlated in these valence bases with no counterpoise correction, which overbinds their saddles and complexes (by up to 26 kJ/mol, or 39%, in a few tests in MP2).", "thermal_terms": "Ideal gases at 1 bar, of rigid rotors with unscaled harmonic vibrations, each in one conformer. The entropy of modes under about 100 cm⁻¹ is damped by Grimme's formula. All the methods share these terms.", "rates": "Transition-state theory from the free reactants over each saddle, with Eckart's tunnelling. That is in series with their meeting, as hard spheres 5 Å across, and with the products' parting, by detailed balance with such a meeting (or for a single product, with its falling apart at kT/h). They're forward rates, in the limit of high pressure, with any complex in a steady state. An error of 10 kJ/mol changes one eightfold at 300 °C. The shared entropies' error can be tenfold too, and isn't in the spread."}, "known_errors": ["Against measurements on small molecules, ωB97M-V missed three of our five marks. Its reaction enthalpies are off by 7 kJ/mol on average (8%) in 27 cases with no transition metal, which passed, and by 20 (24%) in 14 with one, which missed. Its 16 rates of abstraction are off threefold on average, which passed. Its 12 other rates are off twentyfold, and their changes between like cases by 106%, which missed. The worst are its only two of transition metals: Ti(NMe2)4 with NH3 is ten million times too slow, for no known reason, and Fe(CO)4 with H2, which changes spin, 20,000 times too fast. Its 20 activation energies are off by 7 kJ/mol (42%), which missed. In that order CCSD(T), which lacks that Ti case, is off by 6%, 16%, elevenfold, eightfold and 21%. Four more cases have no calculated rate. Nearly all the rates are of silanes and germanes, and none is of Mo, W, Ru, Rh or Ir, nor of an exchange between centres, a silylation, an addition to an oxo or a transfer of O.", "In 47 random cases with a rate, most of them small, a separate search from other random starts gave one over ten times higher in 1 (2%), by 300,000 times, and over ten times lower in 2.", "DFT refines only the potential's lowest saddle for a stage, unless that fails. "], "molecules": {"AlH(CH3)2": {"spin": "singlet", "reacting_bonds": ["Al–C 1.95 Å, order 1.06"], "charges_e": ["Al +0.55"], "dipole_D": 0.75, "symmetry_number": 2}, "SiF4": {"spin": "singlet", "reacting_bonds": ["Si–F 1.57 Å, order 1.20"], "charges_e": ["Si +0.69"], "dipole_D": 0.0, "symmetry_number": 12}, "AlH(CH3)F": {"spin": "singlet", "reacting_bonds": ["Al–F 1.66 Å, order 1.06"], "charges_e": ["Al +0.63"], "dipole_D": 1.88, "symmetry_number": 1}, "SiF3CH3": {"spin": "singlet", "reacting_bonds": ["Si–C 1.83 Å, order 1.18"], "charges_e": ["Si +0.59"], "dipole_D": 2.43, "symmetry_number": 3}}, "reaction_enthalpy_at_298_K_kJ_mol": {"ωB97M-V": -69.3, "PW6B95-D3(BJ)": -69.4, "PBE0-D3(BJ)": -68.9, "r²SCAN-D4": -67.3, "CCSD(T)": -64.5, "range": "4.9 kJ/mol, 7% of their mean size", "signs": "agree"}, "of_which_zero_point_kJ_mol": 3.2, "reaction_entropy_at_298_K_J_mol_K": 7.1, "ωB97M-V_reaction_free_energy_at_1_bar_kJ_mol": {"100 °C": -72.2, "200 °C": -73.4, "300 °C": -74.5, "400 °C": -75.8}, "paths": [{"whole_spin": "singlet", "tries": 128, "path": "The lowest found. A lower one may exist.", "stages": [{"imaginary_mode_cm-1": "172i", "enthalpy_over_the_free_reactants_at_298_K_kJ_mol": {"ωB97M-V": 26.5, "PW6B95-D3(BJ)": 23.9, "PBE0-D3(BJ)": 26.9, "r²SCAN-D4": 20.7, "CCSD(T)": 38.4, "range": "17.7 kJ/mol, 65% of their mean size", "signs": "agree"}, "of_which_zero_point_kJ_mol": 8.5, "entropy_at_298_K_J_mol_K": -176.6, "parting": ["Al–C 2.03 Å, order 0.77", "Si–F 1.67 Å, order 0.82"], "forming": ["Al–F 1.94 Å, order 0.39", "Si–C 2.39 Å, order 0.44"], "charge_on_the_first_reactants_atoms_e": 0.03, "structure_Å": "Al 0.00 0.00 0.00; C 0.74 -0.16 1.79; H 0.08 0.31 2.54; H 1.73 0.32 1.88; H 0.85 -1.22 2.09; C 0.20 1.80 -0.90; H 0.91 2.64 -1.00; H -0.36 2.12 0.01; H -0.51 1.86 -1.74; H -1.34 -0.67 -0.51; F 2.90 1.50 -0.57; Si 2.15 0.67 -1.69; F 1.62 1.34 -3.02; F 1.39 -0.71 -1.14; F 3.39 -0.13 -2.29"}], "lowest_complexes_found": [{"what": "the products' complex", "enthalpy_over_the_free_reactants_at_298_K_kJ_mol": {"ωB97M-V": -114.3, "PW6B95-D3(BJ)": -113.8, "PBE0-D3(BJ)": -110.2, "r²SCAN-D4": -115.0, "range": "4.8 kJ/mol, 4% of their mean size", "signs": "agree"}, "entropy_at_298_K_J_mol_K": -141.9, "parting": ["Al–C 3.94 Å, order 0.00", "Si–F 2.94 Å, order 0.05"], "forming": ["Al–F 1.69 Å, order 0.93", "Si–C 1.82 Å, order 1.21"], "other_bonds_between_the_two": ["Al–F 2.06 Å, order 0.28"], "charge_on_the_first_reactants_atoms_e": 0.14}]}], "rates": {"°C": [100, 200, 300, 400], "log10_rate_constant_cm3_per_molecule_and_s": {"ωB97M-V": [-19.3, -18.3, -17.6, -17.1], "PW6B95-D3(BJ)": [-19.0, -18.0, -17.4, -16.9], "PBE0-D3(BJ)": [-19.4, -18.4, -17.7, -17.2], "r²SCAN-D4": [-18.5, -17.7, -17.1, -16.7], "CCSD(T)": [-21.0, -19.7, -18.7, -18.1], "range": [2.5, 2.0, 1.6, 1.4]}, "ωB97M-V_log10_chance_per_collision": [-9.9, -8.9, -8.3, -7.8], "ωB97M-V_limited_at_300_°C_by": "a saddle", "ωB97M-V_tunnelling_factor_at_the_highest_saddle": [1.0, 1.0, 1.0, 1.0]}, "run_times": ["search over shapes, conformers and spins, with the learned potential OrbMol-v2, 4 runs (5 to 10 atoms): 15 to 21 s each on 4 vCPUs (AMD EPYC).", "ωB97X-D3(BJ) relaxations and vibrations, and single points in four functionals, in PySCF, 2 runs (7 to 10 atoms): 75 to 106 s each on 4 vCPUs (AMD EPYC).", "ωB97X-D3(BJ) relaxations and vibrations, and single points in four functionals, in PySCF, 2 runs (5 to 8 atoms): 58 to 91 s each on 8 vCPUs (AMD EPYC).", "search for a reaction's path, with the learned potential OrbMol-v2, 2 runs (15 atoms): 242 to 290 s each on 16 vCPUs (AMD EPYC, Intel Xeon).", "ωB97X-D3(BJ) saddle search and vibrations, and single points in four functionals, in PySCF (15 atoms): 724 s on 8 vCPUs (AMD EPYC).", "ωB97X-D3(BJ) relaxation of a complex, its vibrations, and single points in four functionals, in PySCF (15 atoms): 883 s on 8 vCPUs (AMD EPYC).", "CCSD(T) in a triple-zeta basis, and MP2 in that and a quadruple-zeta one, in PySCF (15 atoms): 3,068 s on 16 vCPUs (AMD EPYC).", "CCSD(T) in a triple-zeta basis, and MP2 in that and a quadruple-zeta one, in PySCF, 2 runs (7 to 10 atoms): 66 to 158 s each on 4 vCPUs (AMD EPYC).", "CCSD(T) in a triple-zeta basis, and MP2 in that and a quadruple-zeta one, in PySCF, 2 runs (5 to 8 atoms): 86 to 253 s each on 8 vCPUs (AMD EPYC)."]}